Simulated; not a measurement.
{"formula": "Y2Ti4O11", "space_group": "C2/c", "property": "band gap", "method": {"name": "HSE06, without phonons or spin–orbit coupling, but for the values that name the coupling", "program": "dft"}, "notes": ["Coordinates of k are in the reciprocal axes of the conventional cell."], "values": {"band_gap_eV": 4.88, "gap_type": "direct", "valence_top_at": "zone-boundary point k = (1, 0, 0)", "conduction_bottom_at": "zone-boundary point k = (1, 0, 0)", "least_direct_gap_eV": 4.88, "band_gap_with_spin_orbit_eV": 4.88}, "structure": {"cell": {"a": 13.288, "b": 5.041, "c": 12.508, "beta": 109}, "sites": [["Y", "8f", 0.197, 0.0093, 0.095], ["Ti", "8f", 0.0308, 0.4486, 0.9027], ["Ti", "8f", 0.1134, 0.0583, 0.3104], ["O", "4e", 0, 0.3473, 0.25], ["O", "8f", 0.0467, 0.1384, 0.6664], ["O", "8f", 0.0698, 0.3452, 0.0568], ["O", "8f", 0.1398, 0.2682, 0.4442], ["O", "8f", 0.1621, 0.2381, 0.9018], ["O", "8f", 0.2223, 0.1817, 0.2762]], "relaxed_in": "r²SCAN", "starting_structure": "a guess, made by putting other elements into another crystal's structure, and relaxing or resizing it with learned potentials"}, "ground_state": {"method": "r²SCAN", "program": "dft", "energy_above_hull_meV_per_atom": 3, "band_gap_eV": 3.65, "magnetic_order": "none"}, "notes_on_the_results": {"notes": ["Spin–orbit coupling doesn't change the gap in r²SCAN on this structure, and so is taken not to change HSE06's."], "on_the_method": {"known_error": "In our tests on 35 oxides of early transition metals to which it gave over 4 eV, HSE06's gap was always wider than the measured one, mostly an edge of absorption, by 1.0 eV on average."}}, "run_times": {"this_property": ["HSE06 single point with band energies (34 atoms, 16 k-points, bands at 1 k-point): 25 s on 16 vCPUs (AMD EPYC).", "r²SCAN+SOC single point with band energies (34 atoms, 30 k-points, with a search for the band edges over many further k-points): 30 s on 16 vCPUs (AMD EPYC).", "Together these used 15 vCPU-minutes.", "Of these, the runs added for a study of the band edges with spin–orbit coupling (methods run: r²SCAN+SOC) used 8.0 vCPU-minutes.", "A calculation may also rest on runs that weren't added for it."]}}